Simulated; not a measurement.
{"reaction": "Mo(OH)3Cl2 + H2O → Mo(OH)4Cl + HCl", "what": "Protolysis in the gas: the OH of H2O takes the place of Cl on Mo, and that leaves with its H.", "about": "One reaction of two uncharged molecules in the gas. The first is a precursor for atomic layer or chemical vapour deposition, a fragment of one or the product of its earlier exchanges, and the other a co-reactant, etchant, by-product or radical that it may meet. Such reactions run where doses overlap, and are only analogues of those on a surface. The reaction was listed by rule, so the same pair may react faster in another way, and its molecules may never have been made. Each is taken as a monomer, though some, such as BH3 and many of Al's, dimerise. Formulas show which atoms are joined, and no multiple bonds.", "method": {"program": "PySCF 2.15.1, in Gaussian basis sets with density fitting. Elements beyond Kr have scalar-relativistic core potentials, and lighter ones no relativity.", "search": "The learned potential OrbMol-v2 searched each molecule's shapes, conformers and spins. It sought the path from random guesses with the bonds half made, and by drawing the free molecules together, and followed each saddle down on both sides. Isomers of one complex are taken to interconvert freely.", "structures": "The lowest few forms of each molecule and the lowest path's saddles were relaxed in ωB97X-D3(BJ), in def2-TZVP with def2-SVP on C and H. So were that path's intermediates, and the reactants' complex and the deepest one where the potential binds them by over 34 kJ/mol, in one whole spin. That functional also gave the harmonic vibrations (by finite differences), the dipoles, the Mayer bond orders and the Hirshfeld charges, whose free atoms are spherical, spin-restricted Hartree–Fock ones.", "energies": "Single points on those structures in def2-TZVPD, with no counterpoise correction. ωB97M-V is the main method, and each molecule has the spin that is lowest in it. Open shells are unrestricted, and so is a singlet saddle, pair's complex or molecule with a partly filled d shell, where ωB97X-D3(BJ) finds that lower. Those states were tested for stability only in that functional, from which the others start. The d⁰ molecules of Cr, Ru and Os were tested too, unless a doubt says otherwise, but are taken as open shells only where all four functionals prefer that by 8 kJ/mol or more, since exact exchange favours it. Other singlet molecules are restricted and untested. r²SCAN has no exact exchange, and usually puts barriers too low. Spin–orbit coupling is left out, but for the levels of free O, OH and halogen atoms, which are from separate first-order PBE0 runs in our DFT code.", "CCSD(T)": "On restricted Hartree–Fock orbitals with a frozen core, in def2-TZVPP, plus MP2's change on going to def2-QZVPP. It isn't extrapolated to a complete basis. Transition metals' outer s and p shells, and the d shells of Ga to Br and In to I, are correlated in these valence bases with no counterpoise correction, which overbinds their saddles and complexes (by up to 26 kJ/mol, or 39%, in a few tests in MP2).", "thermal_terms": "Ideal gases at 1 bar, of rigid rotors with unscaled harmonic vibrations, each in one conformer. The entropy of modes under about 100 cm⁻¹ is damped by Grimme's formula. All the methods share these terms.", "rates": "Transition-state theory from the free reactants over each saddle, with Eckart's tunnelling. That is in series with their meeting, as hard spheres 5 Å across, and with the products' parting, by detailed balance with such a meeting (or for a single product, with its falling apart at kT/h). They're forward rates, in the limit of high pressure, with any complex in a steady state. An error of 10 kJ/mol changes one eightfold at 300 °C. The shared entropies' error can be tenfold too, and isn't in the spread."}, "known_errors": ["Against measurements on small molecules, ωB97M-V missed three of our five marks. Its reaction enthalpies are off by 7 kJ/mol on average (8%) in 27 cases with no transition metal, which passed, and by 20 (24%) in 14 with one, which missed. Its 16 rates of abstraction are off threefold on average, which passed. Its 12 other rates are off twentyfold, and their changes between like cases by 106%, which missed. The worst are its only two of transition metals: Ti(NMe2)4 with NH3 is ten million times too slow, for no known reason, and Fe(CO)4 with H2, which changes spin, 20,000 times too fast. Its 20 activation energies are off by 7 kJ/mol (42%), which missed. In that order CCSD(T), which lacks that Ti case, is off by 6%, 16%, elevenfold, eightfold and 21%. Four more cases have no calculated rate. Nearly all the rates are of silanes and germanes, and none is of Mo, W, Ru, Rh or Ir, nor of an exchange between centres, a silylation, an addition to an oxo or a transfer of O.", "In 47 random cases with a rate, most of them small, a separate search from other random starts gave one over ten times higher in 1 (2%), by 300,000 times, and over ten times lower in 2.", "DFT refines only the potential's lowest saddle for a stage, unless that fails. "], "molecules": {"Mo(OH)3Cl2": {"spin": "doublet", "reacting_bonds": ["Mo–Cl 2.41 Å, order 0.86"], "charges_e": ["Mo +0.87"], "dipole_D": 2.22, "symmetry_number": 1}, "H2O": {"spin": "singlet", "reacting_bonds": ["H–O 0.96 Å, order 1.00"], "dipole_D": 2.05, "symmetry_number": 2}, "Mo(OH)4Cl": {"spin": "doublet", "reacting_bonds": ["Mo–O 1.85 Å, order 1.06"], "charges_e": ["Mo +0.92"], "dipole_D": 0.28, "symmetry_number": 1}, "HCl": {"spin": "singlet", "reacting_bonds": ["H–Cl 1.28 Å, order 0.99"], "dipole_D": 1.26, "symmetry_number": 1}}, "reaction_enthalpy_at_298_K_kJ_mol": {"ωB97M-V": 8.6, "PW6B95-D3(BJ)": 16.1, "PBE0-D3(BJ)": 16.5, "r²SCAN-D4": 13.1, "CCSD(T)": 11.8, "range": "7.9 kJ/mol, 60% of their mean size", "signs": "agree"}, "of_which_zero_point_kJ_mol": -5.2, "reaction_entropy_at_298_K_J_mol_K": -8.3, "ωB97M-V_reaction_free_energy_at_1_bar_kJ_mol": {"100 °C": 11.5, "200 °C": 12.0, "300 °C": 12.3, "400 °C": 12.5}, "paths": [{"whole_spin": "doublet", "tries": 300, "path": "The lowest found. A lower one may exist.", "stages": [{"saddle_between": "the reactants' complex and the products' complex, by descents in DFT", "imaginary_mode_cm-1": "369i", "enthalpy_over_the_free_reactants_at_298_K_kJ_mol": {"ωB97M-V": 15.5, "PW6B95-D3(BJ)": 19.4, "PBE0-D3(BJ)": 11.9, "r²SCAN-D4": 2.2, "CCSD(T)": 18.4, "range": "17.2 kJ/mol, 128% of their mean size", "signs": "agree"}, "of_which_zero_point_kJ_mol": -1.1, "entropy_at_298_K_J_mol_K": -154.8, "parting": ["Mo–Cl 3.01 Å, order 0.32", "H–O 1.39 Å, order 0.25"], "forming": ["Mo–O 1.99 Å, order 0.76", "H–Cl 1.42 Å, order 0.68"], "charge_on_the_first_reactants_atoms_e": 0.03, "spin_on_them": 0.98, "structure_Å": "Mo 0.00 0.00 0.00; Cl 0.40 2.33 -0.23; Cl 0.42 -0.40 2.95; O 1.75 -0.47 0.10; H 2.26 -0.49 0.92; O -0.43 0.01 -1.79; H -0.21 0.85 -2.22; O -0.91 -1.62 0.17; H -1.25 -1.90 1.03; O -1.41 0.67 1.23; H -0.68 0.22 2.32; H -1.40 1.64 1.25"}], "lowest_complexes_found": [{"what": "the reactants' complex", "enthalpy_over_the_free_reactants_at_298_K_kJ_mol": {"ωB97M-V": -54.1, "PW6B95-D3(BJ)": -49.5, "PBE0-D3(BJ)": -49.1, "r²SCAN-D4": -55.2, "range": "6.1 kJ/mol, 12% of their mean size", "signs": "agree"}, "entropy_at_298_K_J_mol_K": -137.2, "parting": ["Mo–Cl 2.30 Å, order 1.03", "H–O 0.97 Å, order 0.96"], "forming": ["Mo–O 2.36 Å, order 0.32", "H–Cl 2.98 Å, order 0.00"], "charge_on_the_first_reactants_atoms_e": -0.17, "spin_on_them": 0.99}]}], "rates": {"°C": [100, 200, 300, 400], "log10_rate_constant_cm3_per_molecule_and_s": {"ωB97M-V": [-16.7, -16.1, -15.7, -15.3], "PW6B95-D3(BJ)": [-17.2, -16.5, -16.0, -15.6], "PBE0-D3(BJ)": [-16.3, -15.8, -15.4, -15.1], "r²SCAN-D4": [-14.8, -14.6, -14.5, -14.3], "CCSD(T)": [-17.1, -16.4, -15.9, -15.6], "range": [2.4, 1.9, 1.5, 1.3]}, "ωB97M-V_log10_chance_per_collision": [-7.4, -6.9, -6.5, -6.2], "ωB97M-V_limited_at_300_°C_by": "a saddle", "ωB97M-V_tunnelling_factor_at_the_highest_saddle": [1.1, 1.1, 1.0, 1.0]}, "run_times": ["search over shapes, conformers and spins, with the learned potential OrbMol-v2, 4 runs (2 to 10 atoms): 10 to 56 s each on 4 vCPUs (AMD EPYC, Intel Xeon).", "ωB97X-D3(BJ) relaxations and vibrations, and single points in four functionals, in PySCF, 2 runs (9 to 10 atoms): 975 to 2,677 s each on 8 vCPUs (AMD EPYC).", "ωB97X-D3(BJ) relaxations and vibrations, and single points in four functionals, in PySCF, 2 runs (2 to 3 atoms): 8 to 18 s each on 4 vCPUs (AMD EPYC).", "search for a reaction's path, with the learned potential OrbMol-v2, 2 runs (12 atoms): 268 to 620 s each on 16 vCPUs (AMD EPYC).", "ωB97X-D3(BJ) saddle search and vibrations, and single points in four functionals, in PySCF (12 atoms): 4,991 s on 8 vCPUs (AMD EPYC).", "ωB97X-D3(BJ) relaxation of a complex, its vibrations, and single points in four functionals, in PySCF (12 atoms): 1,678 s on 8 vCPUs (AMD EPYC).", "CCSD(T) in a triple-zeta basis, and MP2 in that and a quadruple-zeta one, in PySCF (12 atoms): 17,678 s on 32 vCPUs (AMD EPYC).", "CCSD(T) in a triple-zeta basis, and MP2 in that and a quadruple-zeta one, in PySCF, 2 runs (9 to 10 atoms): 6,859 to 7,374 s each on 16 vCPUs (AMD EPYC).", "CCSD(T) in a triple-zeta basis, and MP2 in that and a quadruple-zeta one, in PySCF, 2 runs (2 to 3 atoms): 4 to 5 s each on 4 vCPUs (AMD EPYC)."]}